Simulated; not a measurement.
{"series": "Thermal ALD on HfSi(210) from HfCp2Cl2", "what_changes": "the co-reactant", "about": "These values are gathered from the members' own records, and the series may have further members that aren't given here. A pair of members is compared in the methods that have both. The methods disagree on it if two put it in opposite orders, each by more than any stated margin, and it's otherwise too close to tell if one is within that margin. Signs are counted likewise. A percentage is null where the mean size is within the margin. Agreement between methods doesn't show that they're right.", "quantities": [{"quantity": "the width of the film's window of self-limited growth up to 400 °C, in K (25 for each temperature in it)", "methods_and_checks": ["Our own mean-field simulations of thermal ALD on one face of the film, every 25 °C from 50 to 650 °C, with rate constants from plane-wave DFT: rev-vdW-DF2's structures and vibrations, and each functional's single points. Doses are 10 Pa of the precursor for 2 s and 100 Pa of each co-reactant for 10 s. optB88-vdW is close kin to rev-vdW-DF2, and RPBE has no dispersion, which can give a molecule a false barrier to landing. The model has only the film's own surface and buries free carbon only where a quantity says so, so it can miss the decomposition that ends a real window. It assumes that by-products never return, so that an uphill cycle can run, that a dose of Si or B limits itself, and that just one layer of a compound film can react in a cycle, and mixes freely. It also assumes that H and a co-reactant's own species don't crowd the precursor's, though in DFT's layers they do. Many windows rest on that, so a note gives rev-vdW-DF2's value with shared crowding where it differs. Each cycle has its own list of steps, whose choice can change a carbon-bearing precursor's growth hundreds of times, and decide whether there is any. A full layer can jam, since a step's products need their whole size in it, which can give a false lack of growth. Growth can be very sensitive to those sizes: making one residue 7% smaller cut one cycle's a hundredfold, and giving fragments that differ only in H their own sizes, in place of one, moved some onsets by over 200 K, in several functionals alike. Growth counts as the film's where it's near its composition, the precursor doesn't go on depositing with its residues, and no one foreign solid stays favoured, with over one atom a nm² of its foreign elements on the face, through all the doses (in unlimited growth, the precursor's) of the last cycle, or of most of the last ones where they swing. One usually is after some dose, so a real film may be impure. Growth doesn't count as self-limited where a longer dose of the precursor, or of a co-reactant with Al or Zn, was found to raise the deposit steeply, to several layers. All four functionals put every checked deposition from a halide, a carbonyl or RuO4 too far uphill, by about half of its enthalpy's mean size, so a lack of growth, or etching, may be false even where they agree. This model missed our pass mark against published processes (70% of each outcome right, and temperatures within 50 K, better than guessing their median and 75% in order). So did an earlier version, whose cases guided its changes. It ran at its own doses, on flat faces, and is fitted to no case, but wasn't built blind to any. Growth counted, self-limited or not, at any temperature that the paper tried, unless one foreign solid stayed favoured. The figures are rev-vdW-DF2's. Its new cases are too few for a pass. Of 6 processes that grew the metal, it grew it in 3, but all of those are just old cases with one more dose. In 6 that grew an oxide or a nitride, it grew no metal, but nothing else either. For 7 precursors, its temperatures of decomposition were a mean 219 K from the published ones (42% of the absolute temperature; +162 K with its sign), or 120 K (23%; +40 K) if their carbon can become graphite, against 85 K for guessing their median. Many of the published ones are only upper bounds, and one is disputed. On the old cases, which are no test of the changes, it grew the metal in 19 of the 24 that did (RPBE in 4, and rev-vdW-DF2 in 2 if every adsorbate crowds every other), and wrongly in 3 of the 11 that didn't. It was off by 78 K (16%; +58 K) in 18 lowest reported temperatures of growth, against 47 K for guessing, and by 267 K (50%; +255 K) in 8 of decomposition, or 126 K (24%; +37 K) with graphite, against 86 K. Temperatures outside 50 to 650 °C count as those ends, and without graphite 9 of the 15 precursors didn't decompose below 650 °C. Most of the processes that grew the metal burn the ligands of Ru, Rh or Ir, and none confirms the model's growth from a chloride, or of a silicide or an aluminide. The model also missed our pass mark on published processes for Co, Cu, Ni, Pt, W and four nitrides, with no silicide or aluminide among them. They were listed beforehand, but the model was then changed after runs on closely related cycles, and a few weren't calculated. In rev-vdW-DF2 it grew the metal in 13 of 15 that did (7 if every adsorbate crowds every other, and 4 in RPBE), though two of those were only a Cu precursor's own decomposition. The count stayed at 13 until more of nitrogen's steps were added, which made it 14, but that came after these results had been seen, so the gain is no test. It grew the metal in just 2 of 12 more that had been set aside as poorer tests. It grew a conducting nitride in 2 of 10 that did, and only from 450 °C. Of 28 that gave an oxide, another nitride or nothing, it wrongly grew the conductor in 11 (4 with that crowding), and nothing in 14. With O₂ or O₃ as the only co-reactant, all 12 processes of Co, Cu, Ni and W really gave oxides, but it gave the metal in 7. It was off by a mean 122 K (23% of the absolute temperature; +89 K with its sign) in 11 lowest reported temperatures of growth, most of all on the nitrides, against 79 K for guessing their median. In 11 temperatures of decomposition, many only bounds and none on Cu or Ni, it was off by 264 K (51%; +264 K), or 135 K (26%; +84 K) with graphite, against 66 K. Those figures count as 650 °C the 2 that didn't grow below that, and the 7 that didn't decompose (1 with graphite)."], "members": [{"member": "Si2Cl6 and then H2", "note": "At 500 °C in rev-vdW-DF2 the deposit's ratio of Si to Hf is over an eighth off 1, so some or all of it is another silicide or the metal, though it counts as HfSi. The precursor's carbon has no sink in the model's main runs, so any that stays shuts the face, and limits the growth by assumption. A lack of deposition by the precursor alone, or a window's upper end, is therefore no sign that it's stable. In the other limit, if its carbon can also become graphite with no barrier, which may be too easy, the precursor alone first goes on depositing at 575 °C in rev-vdW-DF2. Only bare C atoms and chains become graphite, so any other fragments can jam the face, and delay that by over 100 K. In rev-vdW-DF2 at 500 °C more of the metal goes into Hf5Si4 than into HfSi. It counts as the film because the whole deposit is within 9 at.% of its composition.", "rev-vdW-DF2": 0.0, "r²SCAN+rVV10": 0.0, "optB88-vdW": 0.0, "RPBE": 0.0}, {"member": "Si2H6", "note": "The precursor's carbon has no sink in the model's main runs, so any that stays shuts the face, and limits the growth by assumption. A lack of deposition by the precursor alone, or a window's upper end, is therefore no sign that it's stable. In the other limit, if its carbon can also become graphite with no barrier, which may be too easy, the precursor alone first goes on depositing at 575 °C in rev-vdW-DF2. Only bare C atoms and chains become graphite, so any other fragments can jam the face, and delay that by over 100 K.", "rev-vdW-DF2": 0.0, "r²SCAN+rVV10": 0.0, "optB88-vdW": 0.0, "RPBE": 0.0}, {"member": "Si3H8", "note": "The precursor's carbon has no sink in the model's main runs, so any that stays shuts the face, and limits the growth by assumption. A lack of deposition by the precursor alone, or a window's upper end, is therefore no sign that it's stable. In the other limit, if its carbon can also become graphite with no barrier, which may be too easy, the precursor alone first goes on depositing at 575 °C in rev-vdW-DF2. Only bare C atoms and chains become graphite, so any other fragments can jam the face, and delay that by over 100 K.", "rev-vdW-DF2": 0.0, "r²SCAN+rVV10": 0.0, "optB88-vdW": 0.0, "RPBE": 0.0}, {"member": "SiCl4 and then H2", "note": "The precursor's carbon has no sink in the model's main runs, so any that stays shuts the face, and limits the growth by assumption. A lack of deposition by the precursor alone, or a window's upper end, is therefore no sign that it's stable. In the other limit, if its carbon can also become graphite with no barrier, which may be too easy, the precursor alone first goes on depositing at 575 °C in rev-vdW-DF2. Only bare C atoms and chains become graphite, so any other fragments can jam the face, and delay that by over 100 K. ", "rev-vdW-DF2": 0.0, "r²SCAN+rVV10": 0.0, "optB88-vdW": 0.0, "RPBE": 0.0}, {"member": "SiH2Cl2", "note": "The precursor's carbon has no sink in the model's main runs, so any that stays shuts the face, and limits the growth by assumption. A lack of deposition by the precursor alone, or a window's upper end, is therefore no sign that it's stable. In the other limit, if its carbon can also become graphite with no barrier, which may be too easy, the precursor alone first goes on depositing at 575 °C in rev-vdW-DF2. Only bare C atoms and chains become graphite, so any other fragments can jam the face, and delay that by over 100 K.", "rev-vdW-DF2": 0.0, "r²SCAN+rVV10": 0.0, "optB88-vdW": 0.0, "RPBE": 0.0}, {"member": "SiH2I2", "note": "The precursor's carbon has no sink in the model's main runs, so any that stays shuts the face, and limits the growth by assumption. A lack of deposition by the precursor alone, or a window's upper end, is therefore no sign that it's stable. In the other limit, if its carbon can also become graphite with no barrier, which may be too easy, the precursor alone first goes on depositing at 575 °C in rev-vdW-DF2. Only bare C atoms and chains become graphite, so any other fragments can jam the face, and delay that by over 100 K.", "rev-vdW-DF2": 0.0, "r²SCAN+rVV10": 0.0, "optB88-vdW": 0.0, "RPBE": 0.0}, {"member": "SiH3CH3", "note": "The precursor's carbon has no sink in the model's main runs, so any that stays shuts the face, and limits the growth by assumption. A lack of deposition by the precursor alone, or a window's upper end, is therefore no sign that it's stable. In the other limit, if its carbon can also become graphite with no barrier, which may be too easy, the precursor alone first goes on depositing at 575 °C in rev-vdW-DF2. Only bare C atoms and chains become graphite, so any other fragments can jam the face, and delay that by over 100 K.", "rev-vdW-DF2": 0.0, "r²SCAN+rVV10": 0.0, "optB88-vdW": 0.0, "RPBE": 0.0}, {"member": "SiH3Cl", "note": "The precursor's carbon has no sink in the model's main runs, so any that stays shuts the face, and limits the growth by assumption. A lack of deposition by the precursor alone, or a window's upper end, is therefore no sign that it's stable. In the other limit, if its carbon can also become graphite with no barrier, which may be too easy, the precursor alone first goes on depositing at 575 °C in rev-vdW-DF2. Only bare C atoms and chains become graphite, so any other fragments can jam the face, and delay that by over 100 K.", "rev-vdW-DF2": 0.0, "r²SCAN+rVV10": 0.0, "optB88-vdW": 0.0, "RPBE": 0.0}, {"member": "SiH3N(CH3)2", "note": "The precursor's carbon has no sink in the model's main runs, so any that stays shuts the face, and limits the growth by assumption. A lack of deposition by the precursor alone, or a window's upper end, is therefore no sign that it's stable. In the other limit, if its carbon can also become graphite with no barrier, which may be too easy, the precursor alone first goes on depositing at 575 °C in rev-vdW-DF2. Only bare C atoms and chains become graphite, so any other fragments can jam the face, and delay that by over 100 K.", "rev-vdW-DF2": 0.0, "r²SCAN+rVV10": 0.0, "optB88-vdW": 0.0, "RPBE": 0.0}, {"member": "SiH4", "note": "The precursor's carbon has no sink in the model's main runs, so any that stays shuts the face, and limits the growth by assumption. A lack of deposition by the precursor alone, or a window's upper end, is therefore no sign that it's stable. In the other limit, if its carbon can also become graphite with no barrier, which may be too easy, the precursor alone first goes on depositing at 575 °C in rev-vdW-DF2. Only bare C atoms and chains become graphite, so any other fragments can jam the face, and delay that by over 100 K.", "rev-vdW-DF2": 0.0, "r²SCAN+rVV10": 0.0, "optB88-vdW": 0.0, "RPBE": 0.0}, {"member": "SiH4 and then H2", "note": "The precursor's carbon has no sink in the model's main runs, so any that stays shuts the face, and limits the growth by assumption. A lack of deposition by the precursor alone, or a window's upper end, is therefore no sign that it's stable. In the other limit, if its carbon can also become graphite with no barrier, which may be too easy, the precursor alone first goes on depositing at 575 °C in rev-vdW-DF2. Only bare C atoms and chains become graphite, so any other fragments can jam the face, and delay that by over 100 K.", "rev-vdW-DF2": 0.0, "r²SCAN+rVV10": 0.0, "optB88-vdW": 0.0, "RPBE": 0.0}, {"member": "SiHCl3 and then H2", "note": "The precursor's carbon has no sink in the model's main runs, so any that stays shuts the face, and limits the growth by assumption. A lack of deposition by the precursor alone, or a window's upper end, is therefore no sign that it's stable. In the other limit, if its carbon can also become graphite with no barrier, which may be too easy, the precursor alone first goes on depositing at 575 °C in rev-vdW-DF2. Only bare C atoms and chains become graphite, so any other fragments can jam the face, and delay that by over 100 K. In rev-vdW-DF2 at 200 to 225 °C a dose converts or removes nearly all of the main solid in the one layer within reach, so with a deeper reach it might go on.", "rev-vdW-DF2": 0.0, "r²SCAN+rVV10": 0.0, "optB88-vdW": 0.0, "RPBE": 0.0}], "agreement": {"margin": 25.0, "all methods but RPBE": {"on_each_member's_sign": {"agree": 0, "disagree": 0, "too_close_to_tell": 12}, "on_each_pair's_order": {"agree": 0, "disagree": 0, "too_close_to_tell": 66}}, "all methods": {"on_each_member's_sign": {"agree": 0, "disagree": 0, "too_close_to_tell": 12}, "on_each_pair's_order": {"agree": 0, "disagree": 0, "too_close_to_tell": 66}}, "r²SCAN+rVV10 against rev-vdW-DF2": {"on_each_member's_sign": {"agree": 0, "disagree": 0, "too_close_to_tell": 12}, "on_each_pair's_order": {"agree": 0, "disagree": 0, "too_close_to_tell": 66}, "mean_difference": 0.0, "mean_absolute_difference_as_percent_of_the_mean_size": null, "mean_absolute_difference_in_changes_between_members_as_percent_of_their_mean_size": null}, "optB88-vdW against rev-vdW-DF2": {"on_each_member's_sign": {"agree": 0, "disagree": 0, "too_close_to_tell": 12}, "on_each_pair's_order": {"agree": 0, "disagree": 0, "too_close_to_tell": 66}, "mean_difference": 0.0, "mean_absolute_difference_as_percent_of_the_mean_size": null, "mean_absolute_difference_in_changes_between_members_as_percent_of_their_mean_size": null}, "RPBE against rev-vdW-DF2": {"on_each_member's_sign": {"agree": 0, "disagree": 0, "too_close_to_tell": 12}, "on_each_pair's_order": {"agree": 0, "disagree": 0, "too_close_to_tell": 66}, "mean_difference": 0.0, "mean_absolute_difference_as_percent_of_the_mean_size": null, "mean_absolute_difference_in_changes_between_members_as_percent_of_their_mean_size": null}}}]}